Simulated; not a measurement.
{"formula": "Ag2ZnSiTe4", "space_group": "I-42m", "property": "Pockels effect", "method": {"name": "r²SCAN perturbation theory for χ⁽²⁾, the Raman tensors and the Born charges, and r²SCAN+rVV10 finite displacements for the vibrations at Γ, in a clamped cell at 0 K and at low optical frequency", "program": "The DFT code, with our own scripts for combining those by Veithen, Gonze and Ghosez's formula", "known_error": "The error of these figures isn't known, since our tests against measurement counted no such run."}, "notes": ["If spin–orbit coupling, which this response leaves out, makes the real gap narrower than r²SCAN's is without it, the electrons' response is probably larger, and if it closes or inverts the gap these values don't hold.", "The remaining notes are on the crystal's structure and ground state.", "The ground state's two gaps alone don't show whether spin–orbit coupling has inverted the bands.", "r²SCAN+rVV10 puts Cu's and Ag's filled d levels too high, so such a compound's gap is typically 0.6 to 1.1 eV too narrow, and can close.", "With spin–orbit coupling a gap in r²SCAN+rVV10 is usually too narrow, unless the bands are inverted, so it needn't be nearer the real one than the gap without."], "caution": "Some of these results are doubtful; see the notes after them.", "structure": {"cell": {"a": 6.047, "c": 12.875}, "sites": [["Ag", "4d", 0, 0.5, 0.25], ["Zn", "2a", 0, 0, 0], ["Si", "2b", 0, 0, 0.5], ["Te", "8i", 0.2402, 0.2402, 0.3837]], "relaxed_in": "r²SCAN+rVV10", "starting_structure": "a guess, made by putting other elements into a structure that a learned potential had relaxed, and scaling its cell"}, "values": {"largest_r_pm_per_V": null, "largest_n3r_pm_per_V": null, "largest_n3r_over_the_permittivity_along_the_field_pm_per_V": null}, "ground_state": {"method": "r²SCAN+rVV10", "program": "dft", "energy_above_hull_meV_per_atom": 34, "magnetic_order": "none"}, "notes_on_the_results": {"notes": ["This run failed a check, so its figures are only in these notes, as calculated, and aren't given as values. In r²SCAN+rVV10 the least direct gap is only 0.49 eV, under our limit of 0.7 eV, below which a response of third order depends strongly on the gap, and may not be converged.", "The electrons' response keeps r²SCAN's own gap, which is about 0.5 eV on its k-mesh, though a mesh can miss the band edges. The cell is clamped, as above its acoustic resonances, so the part that a piezoelectric strain adds is left out.", "r in pm/V, with its electrons' and its ions' parts in brackets, and x, y and z along a, b and c: r₆₃ = +6.60 (+6.16, +0.44), r₄₁ = +5.77 (+5.90, −0.13), and symmetry gives the rest.", "The largest coefficient for any polarisation of the light and direction of the field is 7.04 pm/V, for light polarised at θ = 60° from z and φ = 45° from x, and a field at θ = 46° from z and φ = 45° from x. The clamped permittivity along that field is 11.7.", "Of that coefficient, taken as positive, the electrons give +6.89 pm/V and the ions +0.15. The ions' largest parts come from the vibrations at 138 cm⁻¹ (+0.28 pm/V, with its kinetic energy 62% on Te and 37% on Ag), 321 cm⁻¹ (−0.23 pm/V, with 89% on Si and 10% on Te) and 170 cm⁻¹ (+0.23 pm/V, with 54% on Zn and 45% on Te).", "The electrons' refractive index n at low frequency is 3.094 for light polarised across c and 3.161 along it. A field E changes the refractive index n by −n³rE/2.", "The product n³r reaches 212 pm/V, for about the same light and field as r.", "The ratio of n³r to the clamped permittivity along the field reaches 18.2 pm/V, for light polarised at θ = 63° from z and φ = 45° from x, and a field at θ = 36° from z and φ = 45° from x. There n is 3.108, the clamped permittivity is 11.5, and r is 6.99 pm/V, of which the electrons give +6.76 pm/V and the ions +0.22. The ions' largest parts come from the vibrations at 170 cm⁻¹ (+0.28 pm/V, with its kinetic energy 54% on Zn and 45% on Te) and 138 cm⁻¹ (+0.21 pm/V, with 62% on Te and 37% on Ag)."]}, "run_times": {"this_property": ["r²SCAN DFPT Raman tensors and χ⁽²⁾ with their ground state (8 atoms, 4×4×4 k-mesh, 7×7×7 k-mesh for the density and further k-points of its own for the field's response): 18 min on 16 vCPUs (AMD EPYC).", "r²SCAN+rVV10 finite-difference Γ-point phonons with their ground state (8 atoms, 144 k-points): 58 s on 16 vCPUs (AMD EPYC).", "r²SCAN DFPT permittivity and Born charges with their ground state (8 atoms, 144 k-points, further k-points of its own for the field's response): 52 s on 16 vCPUs (AMD EPYC).", "Together these used 5.3 vCPU-hours."]}}